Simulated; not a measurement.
{"property": "local vibrational modes of a defect", "host": "wurtzite ZnO", "formula": "ZnO", "defect": "Cu on a site of Zn paired with F on a site of O", "symbol": "Cu_Zn–F_O", "charge": "+1", "space_group_of_the_host": "P6_3mc", "series": ["Local modes of F on a site of O paired with another defect, in wurtzite ZnO", "Local modes of Cu_Zn–F_O in wurtzite ZnO, by charge", "Local modes of Cu_Zn–F_O(+1) across hosts"], "method": "Every value is calculated by DFT, and not measured, in the plane-wave PAW program VASP 6.6.1, and is in the meta-GGA r²SCAN unless it's under another method's name. The cell has 72 sites, on the lattice of r²SCAN in our DFT code, with one mean-value k-point, a cutoff of 500 eV and the PAW files Cu_GW, F_GW_new, O_GW_new and Zn_GW. Its charge has a uniform background, and its forces no correction for that. Each run began with a rough one in PBEsol, from neutral atoms, whose mismatch in charge can set off a BRMIX warning there. The form and spin that it starts from were the lowest at this charge in HSE06, in a search of many sites, shapes and spins in our DFT code, on an earlier build, in which this charge is stable for some Fermi levels. That leaves out states whose carrier spreads into the host's bands. Such a search misses a lower form in about 4% of cases. r²SCAN relaxed that start, and moved the light atom (F#1) by ±0.02 Å along three axes. The other force constants began as the perfect supercell's in r²SCAN, with guessed springs for new bonds. Those that a local mode needs were then calculated, by further moves along it, until at least 95% of it lay along calculated moves. That analysis is by our own code. To compare methods, the screened hybrid HSE06 and the GGAs PBEsol and RPBE were each set to relax the defect in that cell, and to move it there along the highest of those modes, up to three (only the highest of a degenerate set), allowing for a small change in their shape. All keep that one lattice. Each method's own would change its values. There is no dispersion term, spin–orbit coupling, temperature or zero-point expansion of the lattice.", "lab_check": "For modes of heavier atoms, r²SCAN passed a check against 45 measured lines in semiconductors, with none in an oxide. It found no mode for one. Its harmonic values of the rest were 2.0% off on average and 9% at worst, and its changes between defects in one host were 8% off, with the right sign in 269 of the 270 that were over 3%. HSE06 was about 2% off, and PBEsol and RPBE 3 to 4% too low. Over both H and heavier atoms, 45 isotope shifts were 4.6% off. Most of the measured lines were read in abstracts, reviews and tables, and no mode in a gap of the host's bands was among them.", "known_error": "In 95 defects in oxides, nitrides and other crystals with wide gaps, a cell of about twice this size changed local modes by 0.5% on average and 2.6% at most, but for one that relaxed otherwise. A 2×2×2 k-mesh changed those of about 120 defects by 0.2% on average and 3% at most. Harder PAW files at 950 eV changed 115 defects' modes by 0.5% on average and 7% at most. Moving every atom changed three defects' by at most 0.2%. A mode near a band's edge can count as local in one cell and not in another, and one can be missed if it's weakly localised, above all in a gap, or if it lies mostly on a displaced neighbour. Under 1,000 cm⁻¹ HSE06's values, which come from its forces, are now and then rough. ", "definitions": "A local mode here lies outside the perfect crystal's phonon bands (over 1% above their top, or in a gap and 2.5% clear of them), and has at least 30% of its kinetic energy on the light atoms and their neighbours. The defect's other atoms may have modes of their own, which are given apart, and only where they were calculated and lie over 2% above the bands. The point group is that of the atoms within about 3 Å of the defect, to 0.05 Å. Modes that it makes degenerate are given as one, at their mean, since the cell's shape and its k-points can split them, and can lower the point group too. Wavenumbers are harmonic unless they're called anharmonic, and are for each element's commonest isotope. Whether a mode shows in infrared absorption or Raman scattering isn't calculated. A light atom's force constants and own wavenumbers are with every other atom held, along its three principal axes, and aren't lines of a spectrum. Its quartiles are those of the wavenumbers among which its kinetic energy along that axis is shared once all atoms move. Inside the host's bands these are rough, since they rest mostly on the perfect crystal's force constants, and are no sharp lines. A small v is a vacancy.", "structure_in_r²SCAN": {"shape": "One Cu lies 0.44 Å from a 4-fold site of Zn, with 3 O at 1.87 to 1.91 Å. One F lies on a 4-fold site of O, with 3 Zn at 2.09 to 2.10 Å and 1 Cu at 2.53 Å. Those two atoms are 2.53 Å apart.", "point_group": "Cs", "atoms_Å": {"F#1": "0.000 0.000 0.000", "Zn#2": "-0.108 -1.958 0.722", "Zn#3": "1.643 1.076 0.716", "Zn#4": "-0.108 0.067 -2.094", "Cu#5": "-2.103 1.224 0.685"}, "largest_force_left_eV/Å": 0.009}, "electrons_in_r²SCAN": {"net_spin_μB": 1, "moments_in_the_atoms'_spheres_μB": {"Cu#5": 0.62}, "least_gap_within_one_spin_at_the_k_point_eV": 0.91, "energies_of_other_net_spins_above_it_unrelaxed_eV": {"3 μB": 2.22}}, "top_of_the_host's_phonon_bands_in_r²SCAN": "584 cm⁻¹, from the force constants of a perfect cell of 140 sites. Those lack the long-range field of the longest longitudinal optical waves, which may lie higher, or in a gap. Without that field a gap among the optical bands can also close, and a mode in it then isn't listed.", "local_modes": [{"r²SCAN_wavenumber_cm⁻¹": 295, "degeneracy": 1, "lies": "in the gap between the host's phonon bands, from 269 to 379 cm⁻¹", "shares_of_its_kinetic_energy": {"F#1": 0.84, "Zn#2": 0.05, "Zn#3": 0.05}, "moves_for_a_longest_of_1": {"F#1": "0.49 0.87 -0.04", "Zn#2": "-0.03 -0.12 0.04", "Zn#3": "-0.09 -0.09 -0.03"}, "changes_of_bonds_with_those_moves": {"F#1–Zn#2": 0.98, "F#1–Zn#3": -0.95}, "direction_of_F#1's_move": "88° from the c axis", "by_method_cm⁻¹": {"r²SCAN": 295, "HSE06": 288, "PBEsol": 284, "RPBE": 299, "r²SCAN with harder PAW files at 950 eV": 294}, "methods'_range_as_%_of_their_mean": 5.0}, {"r²SCAN_wavenumber_cm⁻¹": 289, "degeneracy": 1, "lies": "in the gap between the host's phonon bands, from 269 to 379 cm⁻¹", "shares_of_its_kinetic_energy": {"F#1": 0.8, "Zn#4": 0.06, "Zn#3": 0.02, "Zn#2": 0.02}, "moves_for_a_longest_of_1": {"F#1": "0.30 -0.13 0.95", "Zn#2": "-0.02 0.05 -0.07", "Zn#3": "-0.06 -0.02 -0.07", "Zn#4": "-0.01 0.00 -0.15"}, "changes_of_bonds_with_those_moves": {"F#1–Zn#2": -0.5, "F#1–Zn#3": -0.57, "F#1–Zn#4": 1.11}, "direction_of_F#1's_move": "19° from the c axis", "by_method_cm⁻¹": {"r²SCAN": 289, "HSE06": 282, "PBEsol": 280, "RPBE": 295, "r²SCAN with harder PAW files at 950 eV": 288}, "methods'_range_as_%_of_their_mean": 5.2}], "light_atoms_in_r²SCAN": [{"atom": "F#1", "neighbours_Å": {"Zn#2": 2.09, "Zn#3": 2.09, "Zn#4": 2.098, "Cu#5": 2.528}, "principal_axes": [{"axis": "0.50 0.87 -0.03", "force_constant_eV/Å²": 6.07, "own_wavenumber_cm⁻¹": 295, "quartiles_cm⁻¹": [290, 290, 290]}, {"axis": "-0.29 0.13 -0.95", "force_constant_eV/Å²": 5.85, "own_wavenumber_cm⁻¹": 289, "quartiles_cm⁻¹": [290, 290, 290]}, {"axis": "0.82 -0.48 -0.32", "force_constant_eV/Å²": 2.74, "own_wavenumber_cm⁻¹": 198, "quartiles_cm⁻¹": [160, 180, 220]}]}], "bonds_by_method_Å": {"mean from F#1 to Zn#2, Zn#3 and Zn#4": {"r²SCAN": 2.093, "HSE06": 2.103, "PBEsol": 2.093, "RPBE": 2.1, "r²SCAN with harder PAW files at 950 eV": 2.093}}, "host_crystal": {"primitive_cell_Å": ["3.2354 0.0000 0.0000", "-1.6177 2.8020 0.0000", "0.0000 0.0000 5.2115"], "supercell_matrices": {"72 sites": [[-1, -3, -1], [1, 3, -1], [3, 0, -1]]}}, "run_times": ["r²SCAN relaxation, force constants and local modes, in VASP, in the small cell (72 atoms): 2,662 s on 16 vCPUs (Intel Xeon).", "HSE06 relaxation and displacements, in VASP, in the small cell (72 atoms): 13,171 s on 32 vCPUs (Intel Xeon).", "PBEsol relaxation and displacements, in VASP, in the small cell (72 atoms): 942 s on 16 vCPUs (AMD EPYC).", "RPBE relaxation and displacements, in VASP, in the small cell (72 atoms): 1,306 s on 16 vCPUs (AMD EPYC).", "r²SCAN relaxation and displacements, in VASP, in the small cell, with harder PAW files at 950 eV (72 atoms): 6,137 s on 16 vCPUs (Intel Xeon).", "r²SCAN single point at another spin, in VASP, in the small cell (72 atoms): 528 s on 16 vCPUs (AMD EPYC)."]}